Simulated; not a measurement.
{"formula": "AgBi2O4", "space_group": "P4/ncc", "property": "magnetic ground state among collinear orders", "method": {"name": "r²SCAN", "program": "dft", "known_error": "On insulators without a U in our tests, it told rightly whether a magnet has a net moment or is an antiferromagnet in 124 of 135, missed measured ordered moments by 0.4 μB on average, and gave an order to 9 of 22 that really have none. Its competing phases and elements may have used any of our builds. Put on one zero, their energies agreed within 0.13 meV per atom in nine of ten, but about one magnetic run in fifty ended in another state."}, "notes": ["The moments are spins alone, and a site's is that within a sphere whose radius is about 0.4 of its atom's shortest bond.", "The values with spin–orbit coupling rest on a further run, with no atom moved and the spins started along c. All the others leave it out."], "caution": "Some of these results are doubtful; see the notes after them.", "values": {"magnetic_order": "antiferromagnetic", "kind_of_order_is_decided_in_this_method": true, "net_moment_μB_per_formula_unit": 0.0, "site_moments_μB": {"Ag": [0.39, -0.39], "O": [0.11, -0.11]}, "with_spin_orbit": {"sizes_of_spin_moments_μB": {"Ag": 0.39}}, "without_it_on_the_same_k_points": {"sizes_of_spin_moments_μB": {"Ag": 0.39}}, "list_of_orders": [{"order": "the ground state's order (spins opposed in none of the Ag–Ag pairs at 2.92 Å, all at 6.42 Å and all at 6.68 Å)", "energy_meV_per_magnetic_atom": -25}, {"order": "spins opposed in all of the Ag–Ag pairs at 2.92 Å, none at 6.42 Å and all at 6.68 Å", "energy_meV_per_magnetic_atom": -23}, {"order": "spins opposed in half of the Ag–Ag pairs at 2.92 Å, half at 6.42 Å and all at 6.68 Å", "energy_meV_per_magnetic_atom": -22}, {"order": "spins opposed in half of the Ag–Ag pairs at 2.92 Å, all at 6.42 Å and half at 6.68 Å", "energy_meV_per_magnetic_atom": -19.4}, {"order": "parallel spins", "energy_meV_per_magnetic_atom": 0}]}, "structure": {"origin_choice": 2, "cell": {"a": 8.996, "c": 5.842}, "sites": [["Ag", "4c", 0.25, 0.25, 0.0754], ["Bi", "8f", 0.0757, 0.9243, 0.25], ["O", "16g", 0.0431, 0.1352, 0.0906]], "relaxed_in": "r²SCAN", "starting_structure": "a guess, made by putting other elements into another crystal's structure, and relaxing or resizing it with learned potentials"}, "ground_state": {"method": "r²SCAN", "program": "dft", "energy_above_hull_meV_per_atom": 20}, "notes_on_the_results": {"notes": ["By their coarse meshes of k-points, the list's energies can be several meV off.", "Spins are parallel out to 5.84 Å, and opposed in all of the Ag–Ag pairs at 6.42 Å and in all at 6.68 Å. The spins form alternating (100) layers, 4.5 Å apart.", "This is the lowest state found from 13 collinear starts. The list's distances and energies, per Ag, are from rougher runs with fewer k-points, on the structure relaxed from parallel spins. With the full k-points, and relaxed only where that promised a gain, this state lies 25 meV per Ag below parallel spins. Relaxing this order promised next to no gain, so its structure is the one to which the parallel start relaxed. The list leaves out further states, from −15.8 up. In the list, the state at 0 is a metal.", "The ground state's band edges weren't searched for again with spin–orbit coupling, so its gap with that may be too wide.", "Without a U, the gap in r²SCAN of a compound with moments on an open d shell can be several times too narrow."]}}